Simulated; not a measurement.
{"formula": "Cr2Pt8P", "space_group": "P4/mmm", "property": "plasma frequency and Fermi velocity", "method": {"name": "r²SCAN", "program": "The DFT code and BoltzTraP2 26.3.1", "known_error": "In our tests on 28 metals, its plasma frequencies missed the measured ones by 13% in the median and were mostly too high, most of all in the magnets Fe and FeSn, at 1.7 and 2.6 times the measured."}, "notes": ["BoltzTraP2 interpolated the bands from 5355 irreducible k-points. The sums over the Fermi surface are at 300 K, without spin–orbit coupling. The plasma frequency is Drude's, unscreened. All electrons are taken to have one mean free path λ, which isn't calculated. Correlations that make electrons heavier are left out.", "These are the figures of the magnetic order that is given, and can change much with that order.", "The remaining notes are on the crystal's structure and ground state.", "r²SCAN can give a metal moments that are too large, or that the real one lacks, and can choose the wrong order."], "values": {"plasma_frequency_eV": 3.95, "rms_fermi_velocity_1e5_m_per_s": 3.11, "resistivity_times_mean_free_path_1e-16_ohm_m2": 12.2, "lowest_plasma_frequency_eV": 2.86, "highest_plasma_frequency_eV": 4.39, "resistivity_times_mean_free_path_along_best_axis_1e-16_ohm_m2": 10.3, "resistivity_times_mean_free_path_along_worst_axis_1e-16_ohm_m2": 19.7, "spin_polarisation_of_current_percent": 25}, "structure": {"cell": {"a": 3.898, "c": 10.838}, "sites": [["Cr", "2g", 0, 0, 0.3227], ["Pt", "2e", 0, 0.5, 0.5], ["Pt", "2h", 0.5, 0.5, 0.319], ["Pt", "4i", 0, 0.5, 0.1344], ["P", "1c", 0.5, 0.5, 0]], "relaxed_in": "r²SCAN", "starting_structure": "a guess, made by putting other elements into another crystal's structure, and relaxing or resizing it with learned potentials"}, "ground_state": {"method": "r²SCAN", "program": "dft", "energy_above_hull_meV_per_atom": 0, "magnetic_order": "ferromagnetic"}, "notes_on_the_results": {"notes": ["The plasma frequency is 4.39 eV in the ab plane and 2.86 along c, with a root mean square of 3.95.", "The resistivity times λ is 10.3 × 10⁻¹⁶ Ω m² in the ab plane and 19.7 along c, with a harmonic mean of 12.2.", "The mean plasma frequency is 3.13 eV for the majority spin and 2.41 eV for the minority spin, which add in squares. In these sums the two spins have 0.72 and 0.20 states per eV and atom, with root-mean-square velocities of 2.80 and 4.04 × 10⁵ m/s. With one relaxation time, the current's spin polarisation is 25%, in favour of the majority spin."]}, "run_times": {"this_property": ["r²SCAN single point with band energies, 28 runs (11 atoms, 648 k-points, spin-polarised): from 15 s (bands at 56 k-points) to 48 s (bands at 320 k-points) on 16 vCPUs (AMD EPYC), summing to 15 min.", "BoltzTraP2, band interpolation and Boltzmann transport, 5 runs (11 atoms): from 10 s (18 bands, 56 irreducible k-points) to 37 s (19 bands, 1,989 irreducible k-points) on 4 vCPUs (AMD EPYC), summing to 95 s.", "BoltzTraP2, band interpolation and Boltzmann transport (11 atoms, 19 bands, 5,355 irreducible k-points): 2.5 min on 32 vCPUs (AMD EPYC).", "Together these used 5.3 vCPU-hours."]}}